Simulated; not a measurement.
{"formula": "Ti2V3Mn", "space_group": "R-3m", "property": "magnetic ground state among collinear orders", "method": {"name": "r²SCAN", "program": "dft", "known_error": "On metals of V to Ni other than oxides and halides in our tests, it told rightly whether a magnet has a net moment or is an antiferromagnet in 82 of 96, made strong magnets' net moments 14% too large on average, and gave moments to 13 of 22 that have no magnetic order. Its competing phases and elements may have used any of our builds. Put on one zero, their energies agreed within 0.13 meV per atom in nine of ten, but about one magnetic run in fifty ended in another state."}, "structure": {"cell": {"a": 5.1, "c": 11.306}, "sites": [["Ti", "6c", 0, 0, 0.3741], ["V", "9d", 0.5, 0, 0.5], ["Mn", "3a", 0, 0, 0]], "relaxed_in": "r²SCAN", "starting_structure": "a guess, made by putting other elements into another crystal's structure, and relaxing or resizing it with learned potentials"}, "values": {"magnetic_order": "none", "kind_of_order_is_decided_in_this_method": true, "net_moment_μB_per_formula_unit": 0.0}, "ground_state": {"method": "r²SCAN", "program": "dft", "energy_above_hull_meV_per_atom": 40}, "notes_on_the_results": {"notes": ["No lower state came from starting with parallel or opposed spins. The first, coarse run had moments, which died in the relaxation."]}}